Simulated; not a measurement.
{"reaction": "W((CH3)3CN)2(N(CH3)2)2 + H2 → WH((CH3)3CNH)((CH3)3CN)(N(CH3)2)2", "what": "Addition in the gas: the H–H bond of H2 adds across W=(CH3)3CN, with H going to W.", "abbreviations": {"(CH3)3CN": "tert-butylimido, bound by N"}, "about": "One reaction of two uncharged molecules in the gas. The first is a precursor for atomic layer or chemical vapour deposition, a fragment of one or the product of its earlier exchanges, and the other a co-reactant, etchant, by-product or radical that it may meet. Such reactions run where doses overlap, and are only analogues of those on a surface. The reaction was listed by rule, so the same pair may react faster in another way, and its molecules may never have been made. Each is taken as a monomer, though some, such as BH3 and many of Al's, dimerise. Formulas show which atoms are joined, and no multiple bonds.", "method": {"program": "PySCF 2.15.1, in Gaussian basis sets with density fitting. Elements beyond Kr have scalar-relativistic core potentials, and lighter ones no relativity.", "search": "The learned potential OrbMol-v2 searched each molecule's shapes, conformers and spins. It sought the path from random guesses with the bonds half made, and by drawing the free molecules together, and followed each saddle down on both sides. Isomers of one complex are taken to interconvert freely.", "structures": "The lowest few forms of each molecule and the lowest path's saddles were relaxed in ωB97X-D3(BJ), in def2-TZVP with def2-SVP on C and H. So were that path's intermediates, and the reactants' complex and the deepest one where the potential binds them by over 34 kJ/mol, in one whole spin. That functional also gave the harmonic vibrations (by finite differences), the dipoles, the Mayer bond orders and the Hirshfeld charges, whose free atoms are spherical, spin-restricted Hartree–Fock ones.", "energies": "Single points on those structures in def2-TZVPD, with no counterpoise correction. ωB97M-V is the main method, and each molecule has the spin that is lowest in it. Open shells are unrestricted, and so is a singlet saddle, pair's complex or molecule with a partly filled d shell, where ωB97X-D3(BJ) finds that lower. Those states were tested for stability only in that functional, from which the others start. The d⁰ molecules of Cr, Ru and Os were tested too, unless a doubt says otherwise, but are taken as open shells only where all four functionals prefer that by 8 kJ/mol or more, since exact exchange favours it. Other singlet molecules are restricted and untested. r²SCAN has no exact exchange, and usually puts barriers too low. Spin–orbit coupling is left out, but for the levels of free O, OH and halogen atoms, which are from separate first-order PBE0 runs in our DFT code.", "thermal_terms": "Ideal gases at 1 bar, of rigid rotors with unscaled harmonic vibrations, each in one conformer. The entropy of modes under about 100 cm⁻¹ is damped by Grimme's formula. All the methods share these terms.", "rates": "Transition-state theory from the free reactants over each saddle, with Eckart's tunnelling. That is in series with their meeting, as hard spheres 5 Å across, and with the products' parting, by detailed balance with such a meeting (or for a single product, with its falling apart at kT/h). They're forward rates, in the limit of high pressure, with any complex in a steady state. An error of 10 kJ/mol changes one eightfold at 300 °C. The shared entropies' error can be tenfold too, and isn't in the spread."}, "known_errors": ["Against measurements on small molecules, ωB97M-V missed three of our five marks. Its reaction enthalpies are off by 7 kJ/mol on average (8%) in 27 cases with no transition metal, which passed, and by 20 (24%) in 14 with one, which missed. Its 16 rates of abstraction are off threefold on average, which passed. Its 12 other rates are off twentyfold, and their changes between like cases by 106%, which missed. The worst are its only two of transition metals: Ti(NMe2)4 with NH3 is ten million times too slow, for no known reason, and Fe(CO)4 with H2, which changes spin, 20,000 times too fast. Its 20 activation energies are off by 7 kJ/mol (42%), which missed. In that order CCSD(T), which lacks that Ti case, is off by 6%, 16%, elevenfold, eightfold and 21%. Four more cases have no calculated rate. Nearly all the rates are of silanes and germanes, and none is of Mo, W, Ru, Rh or Ir, nor of an exchange between centres, a silylation, an addition to an oxo or a transfer of O.", "In 47 random cases with a rate, most of them small, a separate search from other random starts gave one over ten times higher in 1 (2%), by 300,000 times, and over ten times lower in 2.", "DFT refines only the potential's lowest saddle for a stage, unless that fails. "], "molecules": {"W((CH3)3CN)2(N(CH3)2)2": {"spin": "singlet", "charges_e": ["W +0.65"], "dipole_D": 0.29, "symmetry_number": 2}, "H2": {"spin": "singlet", "reacting_bonds": ["H–H 0.76 Å, order 1.00"], "dipole_D": 0.0, "symmetry_number": 2}, "WH((CH3)3CNH)((CH3)3CN)(N(CH3)2)2": {"spin": "singlet", "reacting_bonds": ["W–H 1.72 Å, order 0.93", "H–N 1.01 Å, order 0.92"], "charges_e": ["W +0.59"], "dipole_D": 1.18, "symmetry_number": 1}}, "the_parted_bond_in_the_product": "H–H 3.20 Å, order 0.00", "reaction_enthalpy_at_298_K_kJ_mol": {"ωB97M-V": 18.0, "PW6B95-D3(BJ)": 25.8, "PBE0-D3(BJ)": 17.7, "r²SCAN-D4": 23.9, "range": "8.1 kJ/mol, 38% of their mean size", "signs": "agree"}, "of_which_zero_point_kJ_mol": 26.5, "reaction_entropy_at_298_K_J_mol_K": -126.6, "ωB97M-V_reaction_free_energy_at_1_bar_kJ_mol": {"100 °C": 65.1, "200 °C": 77.9, "300 °C": 90.8, "400 °C": 103.8}, "paths": [{"whole_spin": "singlet", "tries": 176, "path": "The lowest found. A lower one may exist.", "stages": [{"saddle_between": "the reactants' complex and the product, by descents on the potential, whose saddle is like this one", "imaginary_mode_cm-1": "1652i", "enthalpy_over_the_free_reactants_at_298_K_kJ_mol": {"ωB97M-V": 151.7, "PW6B95-D3(BJ)": 147.7, "PBE0-D3(BJ)": 135.1, "r²SCAN-D4": 132.9, "range": "18.8 kJ/mol, 13% of their mean size", "signs": "agree"}, "of_which_zero_point_kJ_mol": 10.8, "entropy_at_298_K_J_mol_K": -130.0, "parting": ["H–H 1.07 Å, order 0.39"], "forming": ["W–H 1.96 Å, order 0.54", "H–N 1.35 Å, order 0.31"], "other_bonds_between_the_two": ["W–H 1.89 Å, order 0.31"], "charge_on_the_first_reactants_atoms_e": 0.0, "structure_Å": "W 0.00 0.00 0.00; C 0.66 2.83 2.69; H 0.32 2.09 3.43; H 0.65 3.82 3.16; H 1.69 2.58 2.40; C -0.25 2.81 1.45; C -1.70 3.14 1.85; H -2.08 2.40 2.58; H -2.36 3.11 0.96; H -1.76 4.14 2.30; C 0.25 3.81 0.40; H 1.27 3.55 0.09; H 0.25 4.83 0.81; H -0.39 3.78 -0.49; N -0.21 1.50 0.86; C -2.33 1.75 -2.25; H -2.43 2.08 -1.21; H -1.45 2.25 -2.69; H -3.23 2.07 -2.81; C -2.17 0.23 -2.31; C -2.00 -0.24 -3.76; H -2.88 0.03 -4.37; H -1.86 -1.33 -3.80; H -1.11 0.24 -4.22; C -3.39 -0.46 -1.68; H -3.26 -1.55 -1.69; H -3.50 -0.13 -0.63; H -4.31 -0.21 -2.23; N -1.00 -0.18 -1.55; C -0.84 -2.62 0.99; H -0.08 -3.18 1.57; H -1.83 -3.06 1.22; H -0.64 -2.78 -0.07; N -0.83 -1.20 1.31; C -1.27 -0.93 2.66; H -1.30 0.16 2.84; H -2.28 -1.34 2.84; H -0.59 -1.38 3.42; C 2.34 -1.27 1.40; H 1.59 -1.21 2.20; H 2.77 -2.30 1.41; H 3.16 -0.57 1.64; N 1.74 -0.98 0.11; C 2.70 -1.11 -0.97; H 3.51 -0.35 -0.91; H 2.21 -1.01 -1.95; H 3.18 -2.11 -0.94; H 1.03 0.92 -1.39; H 0.13 0.52 -1.81"}]}], "rates": {"°C": [100, 200, 300, 400], "log10_rate_constant_cm3_per_molecule_and_s": {"ωB97M-V": [-33.3, -29.2, -26.3, -24.3], "PW6B95-D3(BJ)": [-32.8, -28.7, -26.0, -24.0], "PBE0-D3(BJ)": [-31.0, -27.4, -24.8, -23.0], "r²SCAN-D4": [-30.7, -27.1, -24.6, -22.8], "range": [2.6, 2.1, 1.7, 1.5]}, "ωB97M-V_log10_chance_per_collision": [-24.5, -20.4, -17.6, -15.6], "ωB97M-V_limited_at_300_°C_by": "a saddle", "ωB97M-V_tunnelling_factor_at_the_highest_saddle": [13.0, 3.7, 2.3, 1.8]}, "doubts": ["A single product has to lose its energy in collisions, so at a reactor's low pressure the rate can be far lower, or the product may fall apart in another way."], "run_times": ["search over shapes, conformers and spins, with the learned potential OrbMol-v2, 2 runs (47 to 49 atoms): 465 to 636 s each on 16 vCPUs (AMD EPYC).", "ωB97X-D3(BJ) relaxations and vibrations, and single points in four functionals, in PySCF, 2 runs (47 to 49 atoms): 10,201 to 14,035 s each on 32 vCPUs (AMD EPYC).", "search over shapes, conformers and spins, with the learned potential OrbMol-v2 (2 atoms): 12 s on 4 vCPUs (Intel Xeon).", "ωB97X-D3(BJ) relaxations and vibrations, and single points in four functionals, in PySCF (2 atoms): 8 s on 4 vCPUs (AMD EPYC).", "search for a reaction's path, with the learned potential OrbMol-v2 (49 atoms): 2,738 s on 16 vCPUs (AMD EPYC).", "ωB97X-D3(BJ) saddle search and vibrations, and single points in four functionals, in PySCF (49 atoms): 16,238 s on 32 vCPUs (AMD EPYC).", "search for a reaction's path, with the learned potential OrbMol-v2 (49 atoms): 2,172 s on 32 vCPUs (AMD EPYC)."]}